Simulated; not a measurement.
{"formula": "Sr5Si3F", "space_group": "I4/mcm", "property": "magnetic ground state among collinear orders", "method": {"name": "r²SCAN", "program": "dft", "known_error": "On metals with no moment on V to Ni or in an f shell in our tests, it told rightly whether a magnet has a net moment or is an antiferromagnet in 4 of 7, gave moments to 7 of 18 that have no magnetic order, and made weak magnets' moments several times too large. Its competing phases and elements may have used any of our builds. Put on one zero, their energies agreed within 0.13 meV per atom in nine of ten, but about one magnetic run in fifty ended in another state."}, "notes": ["The moments are spins alone, and a site's is that within a sphere whose radius is about 0.4 of its atom's shortest bond.", "A label such as Sr1 counts that element's sites, in the structure's order."], "caution": "Some of these results are doubtful; see the notes after them.", "structure": {"cell": {"a": 8.091, "c": 15.662}, "sites": [["Sr", "4c", 0, 0, 0], ["Sr", "16l", 0.1678, 0.6678, 0.1502], ["Si", "4a", 0, 0, 0.25], ["Si", "8h", 0.3949, 0.8949, 0], ["F", "4b", 0, 0.5, 0.25]], "relaxed_in": "r²SCAN", "starting_structure": "a guess, made by putting other elements into another crystal's structure, and relaxing or resizing it with learned potentials"}, "values": {"magnetic_order": "ferromagnetic", "kind_of_order_is_decided_in_this_method": false, "net_moment_μB_per_formula_unit": 0.97, "magnetisation_T": 0.044, "site_moments_μB": {"Sr1": 0.08, "Si1": 0.07, "Si2": 0.09}, "spin_polarisation_at_fermi_level_percent": -67, "list_of_orders": [{"order": "parallel spins", "energy_meV_per_magnetic_atom": 0}, {"order": "no moments", "energy_meV_per_magnetic_atom": 7.6}]}, "ground_state": {"method": "r²SCAN", "program": "dft", "energy_above_hull_meV_per_atom": 7}, "notes_on_the_results": {"notes": ["By their coarse meshes of k-points, the list's energies can be several meV off.", "The polarisation is averaged over about 0.1 eV, and is negative since it favours the minority spin.", "The magnetic order is undecided, since a rougher run with opposed spins, which are slight within the atomic spheres, ended near or below parallel spins and wasn't followed up. The values are for the lowest of the other states. DFT often gives a metal weak moments that the real one lacks, so this one's may not be real.", "No state is clearly lower than this one, of those found from seven collinear starts. The list's distances and energies, per magnetic atom, are from rougher runs with fewer k-points, on the structure relaxed from parallel spins. With the full k-points, and relaxed only where that promised a gain, the best other state lies 8.9 meV per magnetic atom higher. One rougher run, whose opposed spins are slight within the atomic spheres, ended 0.9 meV per magnetic atom above parallel spins, and isn't counted among the other states. So parallel spins may lead by less or not at all. The atoms that count as magnetic here are 1/5 of the Sr and all of the Si.", "The majority spin has a gap of 1.06 eV, with the Fermi level within 0.05 eV of its lower edge."]}}